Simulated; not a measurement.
{"material": "Pnma NiGe(001) on I4/mmm Ca₄As₂O(101)", "family": "metals on semiconductors and insulators", "design": {"substrate": "Ca4As2O", "film": "NiGe", "fit": 1}, "method": "One abrupt interface between two stoichiometric slabs in vacuum, at 0 K, with the film strained to the substrate. Indices are on the axes of each space group's standard setting. Each crystal was relaxed beforehand in r²SCAN+rVV10 in VASP. The learned potential PET-MAD ranked its faces and endings, and with D3 chose the arrangement, and but for magnetic metals and some other magnets set the film's thinning and inner displacements and each slab's far face, which DFT holds as they are. r²SCAN+rVV10 in our DFT code (PAW, 480 eV, dipole correction) relaxed up to 6 Å on each side of the interface, and the same atoms of each slab alone, for up to three pairs of endings. The values are those of the pair with the highest work of separation less the cost of its two cuts, which is the potential's less what the bare slabs gain in DFT. Band edges are those of the unstrained bulk crystals in HSE06, plus any spin–orbit shift from r²SCAN in VASP, lined up by the atoms' potentials in each slab's middle, and followed to the interface along any field there.", "check_against_measurements": {"summary": "The barriers were compared with published measurements on 249 pairs, whatever face was measured and with a pair's two barriers related by its measured gap, and were 0.45 eV off for electrons and 0.53 for holes (root mean square), with the largest misses on wide gaps. Their differences between two substrates under one metal beat predicting none, though for electrons only narrowly without the gaps of over 5 eV, but those between two metals on one substrate didn't: they were 0.44 eV off against 0.38, though 70% of those measured at 0.2 eV or more had the right sign. The works were compared with those of 62 pairs, mostly from liquid drops on ceramics or glass and then raised by 28% (the median by which the solid metals' calculated surface energies exceed their liquids' measured surface tensions), and were 0.76 J/m² too high on average, most of all on nitrides, SiC and diamond, and their differences were worse than predicting none (1.04 against 0.54 J/m²). The dipole is unchecked. Where two metals' barriers were calculated to differ by 0.65 eV or more, the measured difference was typically a third of that, so a ranking of metals is the calculation's, and may not hold in real contacts. The 25 electron barriers that were calculated at 0.6 eV or less, with 1.5 eV or more for holes, were 0.5 eV too low on average. About a fifth of the library was added after this comparison: most of its magnets, ordered alloys and semimetals, every crystal of over 24 atoms, and those with Pr, Nd or a noble gas. Eleven electron barriers with those metals, seven of them Cr's, were then 0.77 eV off, or 0.43 without Cr on BN, which was 2.2 eV too low. Three more were stopped unfinished.", "properties": {"electron barrier": {"bar": "missed, with an error in a change of substrate of 0.63 eV, against a bar of 0.40 and 1.31 for predicting no change", "least_change_taken_as_resolved": "0.65 eV"}, "hole barrier": {"bar": "missed, with an error in a change of substrate of 0.80 eV, against a bar of 0.40 and 1.71 for predicting no change", "least_change_taken_as_resolved": "0.8 eV"}}, "failed": {"a barrier's change between two metals on one substrate": "an error of 0.44 eV, against a bar of 0.40 and 0.38 for predicting no change", "work of separation": "an error in a change of 1.04 J/m², against a bar of 0.45 and 0.54 for predicting no change"}}, "known_limit": "Against measurements of liquid metals on crystals with a gap, this method's works of separation did worse than predicting no change. They are those of ideal, clean faces, and can be many times the measured ones, above all on diamond, SiC and nitrides. Our DFT code often warns that a k-mesh, which is shifted off Γ, lacks the crystal's symmetry. For 107 bulk crystals with that warning, the HSE06 gaps were within 0.1 eV of VASP's. Its effect on the slabs is untested.", "warnings": ["Nothing tests how far the two crystals would react in time, or whether this interface could be grown. Other faces, endings or oxygen contents can give very different values."], "substrate": {"formula": "Ca4As2O", "space_group": "I4/mmm", "lattice_lengths_A": [4.53, 4.53, 15.358], "face": "(101)", "cells_in_the_ending": 1, "outer_planes_before_relaxing": "Ca, As at 0.8 Å, Ca at 1.4 Å, As at 2.0 Å", "on_the_relaxed_bare_face": "each element's outermost atom lies at a depth of 0.0 Å for Ca, 0.5 Å for As and 3.0 Å for O", "hse06_gap_eV": 1.86, "r2scan_rvv10_gap_without_spin_orbit_coupling_eV": 1.55, "spin_orbit_coupling_included": true, "bare_ionisation_energy_eV": 3.29, "bare_electron_affinity_eV": 1.43}, "film": {"formula": "NiGe", "space_group": "Pnma", "lattice_lengths_A": [5.315, 3.426, 5.777], "face": "(001)", "cells_in_the_ending": 1, "outer_planes_before_relaxing": "Ge, Ni at 0.6 Å, Ni at 1.3 Å, Ge at 1.9 Å", "on_the_relaxed_bare_face": "each element's outermost atom lies at a depth of 0.0 Å for Ge and 0.8 Å for Ni", "note": "The lattice lengths are the unstrained crystal's, and the bare levels the strained film's.", "bare_work_function_eV": 4.59}, "fit": "4 cells of NiGe(001) on 2 of Ca₄As₂O(101), with [120] along [1-1-1], in 72.5 Å² and 148 atoms; the film is strained by +4.5% and −4.7% in the plane and +0.7% along its normal", "values": {"electron_barrier_eV": 1.01, "hole_barrier_eV": 0.85, "work_of_separation_J_per_m2": 1.33, "shortest_distance_across_A": 2.47, "interface_dipole_eV": 2.15}, "standard_errors": {}, "definitions": {"electron_barrier_eV": "The substrate's conduction edge less the Fermi level.", "hole_barrier_eV": "The Fermi level less the substrate's valence edge.", "work_of_separation_J_per_m2": "The energy to part the interface into two relaxed slabs, with the film still strained.", "shortest_distance_across_A": "The shortest distance between an atom of the substrate and one of the film.", "interface_dipole_eV": "How far joining raises the film's levels against the substrate's, from where a common vacuum level puts them."}, "search": ["the learned potential PET-MAD, with D3's dispersion, relaxed 32 placings of 2 pairs of endings, and has a work of separation of 1.43 J/m² for this one", "Ca₄As₂O ends, before relaxing and in one cell of its face, in Ca, As at 0.8 Å, Ca at 1.4 Å, As at 2.0 Å", "NiGe ends, before relaxing and in one cell of its face, in Ge, Ni at 0.6 Å, Ni at 1.3 Å, Ge at 1.9 Å"], "other_endings": ["in the same DFT with Ca₄As₂O ending in CaO, Ca at 0.7 Å, As at 1.6 Å, Ca at 2.2 Å, which ranks 0.18 J/m² behind: electron barrier 1.45 eV, hole barrier 0.40 eV, dipole +2.26 eV and work of separation 1.15 J/m², with a bare ionisation energy of 2.73 eV for Ca₄As₂O and Ge–O nearest across (its joined cell's furthest atom, of Ca, moved 2.37 Å; less sure, for a rearranged joined cell and the start of a reaction or of mixing)"], "bonding": "shortest distance across 2.47 Å (Ge–As, the film's atom first); contacts within 1.17 times their covalent radii and 0.7 Å of both atoms' shortest: Ge–As 2.8 per nm² at 2.47–2.48 Å, Ni–Ca 4.1 per nm² at 2.84–3.36 Å, Ge–Ca 6.9 per nm² at 2.91–3.08 Å", "structure": {"cell_A": [[2.265, 8.006, 0.0], [-9.061, 0.0, 0.0], [0.0, 0.0, 50.4]], "symbols": "Ca O Ca As Ca As Ca Ca O Ca As Ca As Ca Ca O Ca As Ca As Ca Ca O Ca As Ca As Ca Ca O Ca As Ca As Ca Ca O Ca As Ca As Ca Ca O Ca As Ca As Ca Ca O Ca As Ca As Ca Ca O Ca As Ca As Ca Ca O Ca As Ca As Ca Ca O Ca As Ca As Ca Ca O Ca As Ca As Ca Ge Ni Ni Ge Ge Ni Ni Ge Ge Ni Ni Ge Ge Ni Ni Ge Ge Ni Ni Ge Ge Ni Ni Ge Ge Ni Ni Ge Ge Ni Ni Ge Ge Ni Ni Ge Ge Ni Ni Ge Ge Ni Ni Ge Ge Ni Ni Ge Ge Ni Ni Ge Ge Ni Ni Ge Ge Ni Ni Ge Ge Ni Ni Ge", "substrate_atoms": 84, "positions_from_the_learned_potential_A": [[-2.27, 7.58, 6.69], [-6.8, 0.14, 6.81], [-2.27, 2.12, 7.89], [-2.27, 5.04, 8.37], [-4.53, 6.9, 8.78], [-4.54, 1.07, 9.49], [-4.53, 3.94, 10.34], [-2.27, 6.45, 11.04], [-4.53, 6.46, 11.04], [-2.27, 0.93, 11.77], [-2.27, 3.75, 12.6], [-4.53, 5.77, 13.2], [-2.27, 7.78, 13.79], [-4.53, 2.6, 14.63], [-2.27, 5.13, 15.37], [-4.53, 5.13, 15.37], [-4.53, 7.65, 16.12], [-2.27, 2.47, 16.95], [-4.53, 4.49, 17.54], [-2.27, 6.5, 18.14], [-4.53, 1.32, 18.97], [-2.27, 3.85, 19.72], [-4.53, 3.85, 19.72], [-4.53, 6.37, 20.46], [-2.27, 1.19, 21.29], [-4.53, 3.2, 21.89], [-2.27, 5.22, 22.48], [-4.53, 0.04, 23.32], [-2.27, 2.56, 24.06], [-4.53, 2.56, 24.06], [-4.53, 5.09, 24.81], [-4.53, 7.91, 25.64], [-4.53, 1.92, 26.23], [-2.26, 3.97, 26.78], [-2.26, 6.83, 27.68], [-2.25, 1.26, 28.39], [-4.51, 1.29, 28.43], [-4.51, 3.84, 28.92], [-4.54, 6.67, 29.78], [-4.45, 0.88, 30.75], [-2.28, 2.93, 30.85], [-2.4, 5.72, 31.54], [-6.8, 7.58, 6.69], [-2.27, 0.14, 6.81], [-6.8, 2.12, 7.89], [-6.8, 5.04, 8.37], [-0.0, 6.9, 8.78], [-0.0, 1.07, 9.49], [0.0, 3.94, 10.34], [-6.8, 6.45, 11.04], [-0.0, 6.46, 11.04], [-6.8, 0.93, 11.77], [-6.8, 3.75, 12.6], [0.0, 5.77, 13.2], [-6.8, 7.78, 13.79], [0.0, 2.6, 14.63], [-6.8, 5.13, 15.37], [0.0, 5.13, 15.37], [-0.0, 7.65, 16.12], [-6.8, 2.47, 16.95], [0.0, 4.49, 17.54], [-6.8, 6.5, 18.14], [0.0, 1.32, 18.97], [-6.8, 3.85, 19.72], [0.0, 3.85, 19.72], [-0.0, 6.37, 20.46], [-6.8, 1.19, 21.29], [0.0, 3.2, 21.89], [-6.8, 5.22, 22.48], [0.0, 0.04, 23.32], [-6.8, 2.56, 24.06], [0.0, 2.56, 24.06], [-0.0, 5.09, 24.81], [0.0, 7.91, 25.64], [0.0, 1.92, 26.23], [-6.8, 3.97, 26.81], [-6.8, 6.82, 27.68], [-6.8, 1.24, 28.39], [-0.01, 1.37, 28.48], [-0.03, 3.84, 28.97], [-0.02, 6.71, 29.91], [-0.03, 0.91, 30.85], [-6.73, 2.72, 30.84], [-6.75, 5.47, 31.34], [0.44, 2.24, 43.71], [0.89, 4.38, 43.14], [-6.5, 2.44, 42.56], [-6.9, 0.24, 42.02], [-7.55, 3.7, 40.93], [-7.94, 1.49, 40.34], [-3.99, 7.51, 39.69], [-5.87, 1.72, 39.04], [0.4, 2.25, 38.07], [0.87, 4.44, 37.42], [-6.58, 2.44, 36.87], [-6.94, 0.28, 36.13], [-7.41, 3.55, 35.01], [-8.19, 1.41, 34.49], [-3.57, 7.8, 34.0], [-6.16, 2.0, 33.16], [-2.4, 0.24, 43.71], [-1.94, 2.38, 43.14], [-0.27, 0.44, 42.56], [1.59, 6.24, 42.02], [-1.32, 1.7, 40.93], [0.55, 7.49, 40.34], [-6.82, 5.51, 39.69], [-6.44, 7.72, 39.04], [-2.38, 0.22, 38.04], [-2.09, 2.41, 37.33], [-0.28, 0.49, 36.76], [1.56, 6.28, 36.22], [-1.53, 1.72, 35.03], [1.1, 7.59, 34.35], [-6.71, 5.51, 34.13], [-5.77, 7.46, 33.26], [-5.79, 4.24, 43.71], [-5.34, 6.39, 43.14], [-3.67, 4.44, 42.56], [-4.07, 2.24, 42.02], [-4.71, 5.7, 40.93], [-5.11, 3.49, 40.34], [-3.42, 1.51, 39.69], [-3.04, 3.72, 39.04], [-5.74, 4.25, 38.05], [-5.36, 6.46, 37.39], [-3.62, 4.51, 36.77], [-4.23, 2.36, 36.13], [-4.52, 5.86, 35.04], [-4.98, 3.7, 34.33], [-3.92, 1.49, 33.95], [-2.81, 3.34, 33.26], [-2.96, 6.24, 43.71], [-4.78, 0.38, 43.14], [-0.83, 6.44, 42.56], [-1.24, 4.24, 42.02], [-1.88, 7.71, 40.93], [-2.28, 5.49, 40.34], [-0.59, 3.51, 39.69], [-0.21, 5.72, 39.04], [-2.93, 6.29, 38.06], [-4.79, 0.5, 37.37], [-0.89, 6.41, 36.82], [-1.22, 4.21, 36.18], [-1.36, 7.45, 34.8], [-2.29, 5.35, 34.43], [-0.51, 3.56, 33.99], [0.06, 5.72, 33.43]], "relaxed_positions_A": [[-2.27, 7.58, 6.69], [-6.8, 0.14, 6.81], [-2.27, 2.12, 7.89], [-2.27, 5.04, 8.37], [-4.53, 6.9, 8.78], [-4.54, 1.07, 9.49], [-4.53, 3.94, 10.34], [-2.27, 6.45, 11.04], [-4.53, 6.46, 11.04], [-2.27, 0.93, 11.77], [-2.27, 3.75, 12.6], [-4.53, 5.77, 13.2], [-2.27, 7.78, 13.79], [-4.53, 2.6, 14.63], [-2.27, 5.13, 15.37], [-4.53, 5.13, 15.37], [-4.53, 7.65, 16.12], [-2.27, 2.47, 16.95], [-4.53, 4.49, 17.54], [-2.27, 6.5, 18.14], [-4.53, 1.32, 18.97], [-2.27, 3.85, 19.72], [-4.53, 3.85, 19.72], [-4.53, 6.37, 20.46], [-2.27, 1.19, 21.29], [-4.53, 3.2, 21.89], [-2.27, 5.22, 22.48], [-4.53, 0.04, 23.32], [-2.27, 2.56, 24.06], [-4.53, 2.56, 24.06], [-4.53, 5.09, 24.81], [-4.53, 7.91, 25.64], [-4.53, 1.92, 26.23], [-2.25, 3.96, 26.78], [-2.26, 6.82, 27.66], [-2.25, 1.26, 28.39], [-4.51, 1.31, 28.43], [-4.5, 3.84, 28.93], [-4.51, 6.67, 29.79], [-4.47, 0.86, 30.74], [-2.29, 2.91, 30.9], [-2.33, 5.71, 31.53], [-6.8, 7.58, 6.69], [-2.27, 0.14, 6.81], [-6.8, 2.12, 7.89], [-6.8, 5.04, 8.37], [-0.0, 6.9, 8.78], [-0.0, 1.07, 9.49], [0.0, 3.94, 10.34], [-6.8, 6.45, 11.04], [-0.0, 6.46, 11.04], [-6.8, 0.93, 11.77], [-6.8, 3.75, 12.6], [0.0, 5.77, 13.2], [-6.8, 7.78, 13.79], [0.0, 2.6, 14.63], [-6.8, 5.13, 15.37], [0.0, 5.13, 15.37], [0.0, 7.65, 16.12], [-6.8, 2.47, 16.95], [0.0, 4.49, 17.54], [-6.8, 6.5, 18.14], [0.0, 1.32, 18.97], [-6.8, 3.85, 19.72], [0.0, 3.85, 19.72], [0.0, 6.37, 20.46], [-6.8, 1.19, 21.29], [0.0, 3.2, 21.89], [-6.8, 5.22, 22.48], [0.0, 0.04, 23.32], [-6.8, 2.56, 24.06], [0.0, 2.56, 24.06], [0.0, 5.09, 24.81], [0.0, 7.91, 25.64], [0.0, 1.92, 26.23], [-6.8, 3.96, 26.8], [-6.78, 6.81, 27.68], [-6.8, 1.23, 28.4], [-0.01, 1.4, 28.49], [-0.02, 3.84, 28.98], [0.01, 6.71, 29.89], [-0.03, 0.92, 30.86], [-6.72, 2.72, 30.86], [-6.72, 5.48, 31.36], [0.43, 2.23, 43.76], [0.88, 4.37, 43.18], [-6.51, 2.42, 42.61], [-6.91, 0.22, 42.06], [-7.55, 3.69, 40.98], [-7.95, 1.48, 40.38], [-3.99, 7.5, 39.74], [-5.88, 1.71, 39.09], [0.4, 2.24, 38.11], [0.85, 4.44, 37.48], [-6.6, 2.45, 36.9], [-6.92, 0.28, 36.17], [-7.47, 3.56, 35.06], [-8.22, 1.39, 34.54], [-3.6, 7.82, 34.04], [-6.21, 2.01, 33.18], [-2.4, 0.23, 43.76], [-1.95, 2.37, 43.18], [-0.28, 0.42, 42.61], [1.58, 6.23, 42.06], [-1.32, 1.69, 40.98], [0.54, 7.48, 40.38], [-6.83, 5.5, 39.74], [-6.45, 7.71, 39.09], [-2.38, 0.23, 38.08], [-2.09, 2.42, 37.38], [-0.29, 0.48, 36.79], [1.6, 6.25, 36.28], [-1.55, 1.72, 35.07], [1.05, 7.57, 34.46], [-6.71, 5.49, 34.2], [-5.85, 7.48, 33.29], [-5.8, 4.23, 43.76], [-5.35, 6.37, 43.18], [-3.67, 4.43, 42.61], [-4.08, 2.22, 42.06], [-4.72, 5.69, 40.98], [-5.12, 3.48, 40.38], [-3.43, 1.5, 39.74], [-3.05, 3.71, 39.09], [-5.75, 4.26, 38.08], [-5.32, 6.47, 37.45], [-3.64, 4.5, 36.8], [-4.2, 2.34, 36.17], [-4.53, 5.87, 35.06], [-5.02, 3.66, 34.41], [-3.95, 1.48, 34.0], [-2.87, 3.34, 33.26], [-2.97, 6.23, 43.76], [-4.78, 0.37, 43.18], [-0.84, 6.43, 42.61], [-1.25, 4.23, 42.06], [-1.89, 7.69, 40.98], [-2.29, 5.48, 40.38], [-0.6, 3.5, 39.74], [-0.22, 5.71, 39.09], [-2.91, 6.28, 38.1], [-4.81, 0.51, 37.42], [-0.87, 6.43, 36.85], [-1.21, 4.22, 36.2], [-1.4, 7.41, 34.8], [-2.32, 5.32, 34.43], [-0.55, 3.54, 34.02], [0.05, 5.71, 33.42]], "largest_force_eV_per_A": 0.038}, "run_times": ["structure search with the learned potential PET-MAD and D3 (148 atoms): 315 s on 16 vCPUs (AMD EPYC).", "r²SCAN+rVV10 potentials and edges of a bulk crystal in our DFT code (7 atoms): 5 s on 16 vCPUs (AMD EPYC).", "HSE06 band edges of a bulk crystal in our DFT code (7 atoms): 9 s on 16 vCPUs (AMD EPYC).", "r²SCAN+rVV10 relaxation of a slab in our DFT code, 5 runs (64 to 148 atoms): 35 to 730 s each on 16 vCPUs (AMD EPYC, Intel Xeon).", "r²SCAN+rVV10 single point of a slab in our DFT code, 5 runs (64 to 148 atoms): 106 to 480 s each on 16 vCPUs (AMD EPYC)."]}